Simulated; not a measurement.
{"material": "Fm-3m Ni(111) on Fmmm Rb₂P₃(111)", "family": "metals on semiconductors and insulators", "design": {"substrate": "Rb2P3", "film": "Ni", "fit": 1}, "method": "One abrupt interface between two stoichiometric slabs in vacuum, at 0 K, with the film strained to the substrate. Indices are on the axes of each space group's standard setting. Each crystal was relaxed beforehand in r²SCAN+rVV10 in VASP. The learned potential PET-MAD ranked its faces and endings, and with D3 chose the arrangement, and but for magnetic metals and some other magnets set the film's thinning and inner displacements and each slab's far face, which DFT holds as they are. r²SCAN+rVV10 in our DFT code (PAW, 480 eV, dipole correction) relaxed up to 6 Å on each side of the interface, and the same atoms of each slab alone, for up to three pairs of endings. The values are those of the pair with the highest work of separation less the cost of its two cuts, which is the potential's less what the bare slabs gain in DFT. Band edges are those of the unstrained bulk crystals in HSE06, plus any spin–orbit shift from r²SCAN in VASP, lined up by the atoms' potentials in each slab's middle, and followed to the interface along any field there.", "check_against_measurements": {"summary": "The barriers were compared with published measurements on 249 pairs, whatever face was measured and with a pair's two barriers related by its measured gap, and were 0.45 eV off for electrons and 0.53 for holes (root mean square), with the largest misses on wide gaps. Their differences between two substrates under one metal beat predicting none, though for electrons only narrowly without the gaps of over 5 eV, but those between two metals on one substrate didn't: they were 0.44 eV off against 0.38, though 70% of those measured at 0.2 eV or more had the right sign. The works were compared with those of 62 pairs, mostly from liquid drops on ceramics or glass and then raised by 28% (the median by which the solid metals' calculated surface energies exceed their liquids' measured surface tensions), and were 0.76 J/m² too high on average, most of all on nitrides, SiC and diamond, and their differences were worse than predicting none (1.04 against 0.54 J/m²). The dipole is unchecked. Where two metals' barriers were calculated to differ by 0.65 eV or more, the measured difference was typically a third of that, so a ranking of metals is the calculation's, and may not hold in real contacts. The 25 electron barriers that were calculated at 0.6 eV or less, with 1.5 eV or more for holes, were 0.5 eV too low on average. About a fifth of the library was added after this comparison: most of its magnets, ordered alloys and semimetals, every crystal of over 24 atoms, and those with Pr, Nd or a noble gas. Eleven electron barriers with those metals, seven of them Cr's, were then 0.77 eV off, or 0.43 without Cr on BN, which was 2.2 eV too low. Three more were stopped unfinished.", "properties": {"electron barrier": {"bar": "missed, with an error in a change of substrate of 0.63 eV, against a bar of 0.40 and 1.31 for predicting no change", "least_change_taken_as_resolved": "0.65 eV"}, "hole barrier": {"bar": "missed, with an error in a change of substrate of 0.80 eV, against a bar of 0.40 and 1.71 for predicting no change", "least_change_taken_as_resolved": "0.8 eV"}}, "failed": {"a barrier's change between two metals on one substrate": "an error of 0.44 eV, against a bar of 0.40 and 0.38 for predicting no change", "work of separation": "an error in a change of 1.04 J/m², against a bar of 0.45 and 0.54 for predicting no change"}}, "known_limit": "Against measurements of liquid metals on crystals with a gap, this method's works of separation did worse than predicting no change. They are those of ideal, clean faces, and can be many times the measured ones, above all on diamond, SiC and nitrides.", "warnings": ["Nothing tests how far the two crystals would react in time, or whether this interface could be grown. Other faces, endings or oxygen contents can give very different values."], "caution": "Some of these results are doubtful; see the notes after them.", "substrate": {"formula": "Rb2P3", "space_group": "Fmmm", "lattice_lengths_A": [8.96, 9.588, 14.57], "face": "(111)", "cells_in_the_ending": 1, "outer_planes_before_relaxing": "Rb₂P, P₂ at 0.8 Å, P₂ at 2.5 Å", "on_the_relaxed_bare_face": "each element's outermost atom lies at a depth of 0.0 Å for P and 0.1 Å for Rb", "hse06_gap_eV": 1.36, "r2scan_rvv10_gap_without_spin_orbit_coupling_eV": 0.94, "spin_orbit_coupling_included": true, "bare_ionisation_energy_eV": 2.76, "bare_electron_affinity_eV": 1.41}, "film": {"formula": "Ni", "space_group": "Fm-3m", "lattice_lengths_A": [3.469, 3.469, 3.469], "face": "(111)", "cells_in_the_ending": 1, "outer_planes_before_relaxing": "Ni, Ni at 2.0 Å", "note": "The lattice lengths are the unstrained crystal's, and the bare levels the strained film's.", "bare_work_function_eV": 4.95}, "fit": "10 cells of Ni(111) on 1 of Rb₂P₃(111), with [2-31] along [1-10], in 52.4 Å² and 100 atoms; the film is strained by +2.0% and −1.4% in the plane and −0.3% along its normal", "values": {"electron_barrier_eV": 0.28, "hole_barrier_eV": 1.07, "work_of_separation_J_per_m2": 1.47, "shortest_distance_across_A": 2.1, "interface_dipole_eV": 3.26}, "standard_errors": {"electron_barrier_eV": 0.2, "hole_barrier_eV": 0.2, "interface_dipole_eV": 0.2}, "definitions": {"electron_barrier_eV": "The substrate's conduction edge less the Fermi level.", "hole_barrier_eV": "The Fermi level less the substrate's valence edge.", "work_of_separation_J_per_m2": "The energy to part the interface into two relaxed slabs, with the film still strained.", "shortest_distance_across_A": "The shortest distance between an atom of the substrate and one of the film.", "interface_dipole_eV": "How far joining raises the film's levels against the substrate's, from where a common vacuum level puts them.", "standard_errors": "Rough allowances for tied endings, a field in a slab, charge in r²SCAN's bands or a semimetal's gap on the k-mesh. They aren't statistical, and leave out the method's own error."}, "search": ["the learned potential PET-MAD, with D3's dispersion, relaxed 32 placings, and has a work of separation of 1.91 J/m² for this one", "Rb₂P₃ ends, before relaxing and in one cell of its face, in Rb₂P, P₂ at 0.8 Å, P₂ at 2.5 Å", "in the search, ferromagnetic Ni kept its bulk's structure throughout"], "other_endings": [], "bonding": "shortest distance across 2.10 Å (Ni–P, the film's atom first); contacts within 1.17 times their covalent radii and 0.7 Å of both atoms' shortest: Ni–P 17.2 per nm² at 2.10–2.24 Å, Ni–Rb 5.7 per nm² at 2.81–3.56 Å", "structure": {"cell_A": [[6.562, 0.0, 0.0], [3.059, 7.987, 0.0], [0.0, 0.0, 46.08]], "symbols": "Rb P Rb P P P P Rb P Rb Rb P Rb P P P P Rb P Rb Rb P Rb P P P P Rb P Rb Rb P Rb P P P P Rb P Rb Ni Ni Ni Ni Ni Ni Ni Ni Ni Ni Ni Ni Ni Ni Ni Ni Ni Ni Ni Ni Ni Ni Ni Ni Ni Ni Ni Ni Ni Ni Ni Ni Ni Ni Ni Ni Ni Ni Ni Ni Ni Ni Ni Ni Ni Ni Ni Ni Ni Ni Ni Ni Ni Ni Ni Ni Ni Ni Ni Ni", "substrate_atoms": 40, "positions_from_the_learned_potential_A": [[3.23, 2.04, 6.6], [6.48, 0.91, 6.59], [5.07, 6.06, 6.9], [8.32, 7.36, 7.45], [6.44, 2.89, 7.4], [7.01, 7.83, 9.1], [5.2, 3.35, 9.12], [1.92, 4.69, 9.79], [3.94, 1.82, 9.96], [0.62, 0.66, 9.98], [6.76, 7.46, 12.57], [3.44, 6.28, 12.58], [5.45, 3.39, 12.76], [2.17, 4.74, 13.37], [0.38, 0.26, 13.46], [7.47, 5.17, 15.05], [5.67, 0.69, 15.14], [2.39, 2.04, 15.74], [7.47, 7.13, 15.93], [4.14, 5.95, 15.93], [7.2, 4.78, 18.54], [3.88, 3.6, 18.55], [5.9, 0.7, 18.73], [2.61, 2.05, 19.34], [3.88, 5.56, 19.43], [1.35, 2.49, 21.02], [2.61, 6.0, 21.11], [5.9, 7.35, 21.72], [7.91, 4.45, 21.9], [4.59, 3.27, 21.9], [0.93, 2.09, 24.35], [4.03, 1.12, 24.72], [3.04, 6.02, 24.41], [5.89, 7.49, 25.62], [4.13, 3.11, 25.68], [5.71, 7.36, 27.87], [4.2, 3.36, 27.89], [7.17, 4.56, 26.66], [2.08, 1.83, 27.91], [5.99, 0.19, 26.91], [1.72, 0.44, 39.49], [5.69, 7.36, 37.5], [4.27, 7.1, 35.5], [1.72, 0.44, 33.5], [5.69, 7.36, 31.51], [4.27, 7.1, 29.51], [3.65, 2.04, 39.49], [4.55, 0.97, 37.5], [3.14, 0.71, 35.5], [3.65, 2.04, 33.5], [4.55, 0.97, 31.51], [3.14, 0.71, 29.51], [5.96, 1.24, 39.49], [0.31, 0.18, 37.5], [8.51, 7.9, 35.5], [5.96, 1.24, 33.5], [0.31, 0.18, 31.51], [8.51, 7.9, 29.51], [3.25, 4.43, 39.49], [4.16, 3.37, 37.5], [2.74, 3.1, 35.5], [3.25, 4.43, 33.5], [4.16, 3.37, 31.51], [2.74, 3.1, 29.51], [5.57, 3.64, 39.49], [6.47, 2.57, 37.5], [5.06, 2.3, 35.5], [5.57, 3.64, 33.5], [6.47, 2.57, 31.51], [5.06, 2.3, 29.51], [1.33, 2.84, 39.49], [2.23, 1.77, 37.5], [0.82, 1.51, 35.5], [1.33, 2.84, 33.5], [2.23, 1.77, 31.51], [0.82, 1.51, 29.51], [5.18, 6.03, 39.49], [6.08, 4.97, 37.5], [4.67, 4.7, 35.5], [5.18, 6.03, 33.5], [6.08, 4.97, 31.51], [4.67, 4.7, 29.51], [7.49, 5.23, 39.49], [1.84, 4.17, 37.5], [6.98, 3.9, 35.5], [7.49, 5.23, 33.5], [1.84, 4.17, 31.51], [6.98, 3.9, 29.51], [7.1, 7.63, 39.49], [8.0, 6.56, 37.5], [6.59, 6.3, 35.5], [7.1, 7.63, 33.5], [8.0, 6.56, 31.51], [6.59, 6.3, 29.51], [2.86, 6.83, 39.49], [3.76, 5.77, 37.5], [2.35, 5.5, 35.5], [2.86, 6.83, 33.5], [3.76, 5.77, 31.51], [2.35, 5.5, 29.51]], "relaxed_positions_A": [[3.23, 2.04, 6.6], [6.48, 0.91, 6.59], [5.07, 6.06, 6.9], [8.32, 7.36, 7.45], [6.44, 2.89, 7.4], [7.01, 7.83, 9.1], [5.2, 3.35, 9.12], [1.92, 4.69, 9.79], [3.94, 1.82, 9.96], [0.62, 0.66, 9.98], [6.76, 7.46, 12.57], [3.44, 6.28, 12.58], [5.45, 3.39, 12.76], [2.17, 4.74, 13.37], [0.38, 0.26, 13.46], [7.47, 5.17, 15.05], [5.67, 0.69, 15.14], [2.39, 2.04, 15.74], [7.47, 7.13, 15.93], [4.14, 5.95, 15.93], [7.2, 4.78, 18.54], [3.88, 3.6, 18.55], [5.9, 0.7, 18.73], [2.61, 2.05, 19.34], [3.88, 5.56, 19.43], [1.35, 2.49, 21.02], [2.61, 6.0, 21.11], [5.9, 7.35, 21.72], [7.91, 4.45, 21.9], [4.59, 3.27, 21.9], [0.96, 2.05, 24.38], [4.08, 1.05, 24.6], [3.0, 6.02, 24.45], [5.88, 7.47, 25.5], [4.12, 3.06, 25.59], [5.71, 7.33, 27.79], [4.27, 3.31, 27.8], [7.18, 4.54, 26.63], [1.95, 1.81, 27.91], [5.9, 0.2, 26.93], [1.67, 0.47, 39.51], [5.64, 7.39, 37.51], [4.22, 7.13, 35.52], [1.7, 0.46, 33.52], [5.69, 7.38, 31.51], [4.27, 7.1, 29.45], [3.6, 2.07, 39.51], [4.5, 1.0, 37.51], [3.09, 0.74, 35.52], [3.63, 2.06, 33.51], [4.54, 0.99, 31.53], [3.21, 0.73, 29.41], [5.92, 1.27, 39.51], [0.26, 0.2, 37.51], [8.46, 7.92, 35.52], [5.94, 1.26, 33.53], [0.32, 0.17, 31.57], [8.54, 7.86, 29.69], [3.2, 4.46, 39.51], [4.11, 3.4, 37.51], [2.69, 3.13, 35.52], [3.23, 4.45, 33.51], [4.16, 3.39, 31.5], [2.77, 3.16, 29.38], [5.52, 3.66, 39.51], [6.43, 2.6, 37.51], [5.01, 2.33, 35.52], [5.54, 3.66, 33.53], [6.46, 2.58, 31.57], [5.12, 2.3, 29.5], [1.28, 2.87, 39.51], [2.18, 1.8, 37.51], [0.77, 1.53, 35.52], [1.31, 2.85, 33.52], [2.25, 1.79, 31.52], [0.78, 1.49, 29.62], [5.13, 6.06, 39.51], [6.03, 5.0, 37.51], [4.62, 4.73, 35.52], [5.15, 6.05, 33.5], [6.08, 4.98, 31.49], [4.73, 4.74, 29.4], [7.44, 5.26, 39.51], [1.79, 4.2, 37.51], [6.94, 3.93, 35.52], [7.46, 5.25, 33.52], [1.85, 4.17, 31.52], [7.02, 3.89, 29.62], [7.05, 7.66, 39.51], [7.95, 6.59, 37.51], [6.54, 6.33, 35.52], [7.08, 7.64, 33.52], [7.99, 6.55, 31.56], [6.66, 6.28, 29.46], [2.81, 6.86, 39.51], [3.71, 5.79, 37.51], [2.3, 5.53, 35.52], [2.84, 6.84, 33.53], [3.78, 5.78, 31.49], [2.38, 5.51, 29.57]], "largest_force_eV_per_A": 0.036}, "notes_on_the_results": {"warnings": ["The Fermi level has reached r²SCAN's own conduction band, whose carriers hold it back, so the barriers are less sure. The edges are read just behind the relaxed atoms.", "The joined cell has rearranged, moving an atom of P in Rb₂P₃ by 1.4 Å, and another search could end elsewhere."]}, "run_times": ["structure search with the learned potential PET-MAD and D3 (100 atoms): 187 s on 16 vCPUs (AMD EPYC).", "r²SCAN+rVV10 potentials and edges of a bulk crystal in our DFT code (10 atoms): 9 s on 16 vCPUs (Intel Xeon).", "HSE06 band edges of a bulk crystal in our DFT code (10 atoms): 11 s on 16 vCPUs (AMD EPYC).", "r²SCAN+rVV10 relaxation of a slab in our DFT code, 3 runs (40 to 100 atoms): 56 to 1,056 s each on 16 vCPUs (Intel Xeon).", "r²SCAN+rVV10 single point of a slab in our DFT code (100 atoms): 298 s on 60 vCPUs (AMD EPYC).", "r²SCAN+rVV10 single point of a slab in our DFT code, 2 runs (40 to 60 atoms): 30 to 126 s each on 16 vCPUs (AMD EPYC, Intel Xeon)."]}